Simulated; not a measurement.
{"formula": "FrBaNbS4", "space_group": "P2_1/m", "property": "Bader charges", "method": {"name": "r²SCAN+rVV10, with Bader's analysis of the density", "program": "our DFT code", "known_error": "In our tests on over 100 crystals, our DFT code's and VASP's mean charges of an element differed by 0.01 e in the median, and by about 0.3 e at most, in perchlorates, where our DFT code's match a calculation with all the electrons."}, "notes": ["Sites are numbered by element in the order of the structure's list, and are given only where an element's atoms differ by 0.05 e or more.", "A Bader charge is not an oxidation state: in a salt it's usually smaller, and in an alloy it also counts how the atoms share the space.", "Our own script averages the atoms' charges, and gives any maximum of the density on a bond between two like atoms of a non-metal or metalloid to those atoms.", "The values leave out spin–orbit coupling.", "The remaining notes are on the crystal's structure and ground state.", "Nearly all the compounds of Fr from which the hull is built are copies of like elements' compounds, so a missing competing phase is likelier than usual.", "The gap in r²SCAN+rVV10 is typically 20 to 30% too narrow, by our tests."], "caution": "The crystal's structure or ground state is in some doubt; see the notes after the results.", "values": {"mean_charges_e": {"Fr": 0.85, "Ba": 1.51, "Nb": 1.89, "S": -1.06}, "charges_of_unlike_sites_e": {"S1": -1.11, "S2": -1.05, "S3": -1.04}, "mean_basin_volumes_Å3": {"Fr": 43.2, "Ba": 27.1, "Nb": 14.1, "S": 35.2}}, "structure": {"cell": {"a": 6.778, "b": 7.062, "c": 10.08, "beta": 111.02}, "sites": [["Fr", "2e", 0.1509, 0.25, 0.4122], ["Ba", "2e", 0.2833, 0.25, 0.973], ["Nb", "2e", 0.6707, 0.25, 0.7976], ["S", "2e", 0.8559, 0.25, 0.0374], ["S", "2e", 0.8962, 0.25, 0.6777], ["S", "4f", 0.5441, 0.0068, 0.2495]], "relaxed_in": "r²SCAN+rVV10", "starting_structure": "a guess, made by putting other elements into another crystal's structure, with its cell estimated from like compounds, by learned potentials and a fit to DFT's volumes"}, "ground_state": {"method": "r²SCAN+rVV10", "program": "our DFT code", "energy_above_hull_meV_per_atom": 0, "magnetic_order": "none"}, "notes_on_the_results": {"notes": ["The remaining notes are on the crystal's structure and ground state.", "The crystal's relaxation moved far from the starting structure."]}, "run_times": {"this_property": ["Our DFT code, r²SCAN+rVV10 single point with Bader charges (14 atoms, 90 k-points): 11 s on 16 vCPUs (AMD EPYC)."]}}